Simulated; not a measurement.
{"formula": "TiMn4Pd15", "space_group": "P4/mmm", "property": "magnetic ground state among collinear orders", "method": {"name": "r²SCAN", "program": "dft", "known_error": "On metals of V to Ni other than oxides and halides in our tests, it told rightly whether a magnet has a net moment or is an antiferromagnet in 82 of 96, made strong magnets' net moments 14% too large on average, and gave moments to 13 of 22 that have no magnetic order. Its competing phases and elements may have used any of our builds. Put on one zero, their energies agreed within 0.13 meV per atom in nine of ten, but about one magnetic run in fifty ended in another state."}, "notes": ["The moments are spins alone, and a site's is that within a sphere whose radius is about 0.4 of its atom's shortest bond.", "A label such as Mn1 counts that element's sites, in the structure's order.", "Plain r²SCAN's moments in the antiferromagnetic metals that we tested were about right where the measured ones are large, but 1 to 2 μB too high where those are about 2 μB or less. Plain r²SCAN also gives moments, small or large, to many metals that have no magnetic order."], "caution": "Some of these results are doubtful; see the notes after them.", "values": {"magnetic_order": "antiferromagnetic", "kind_of_order_is_decided_in_this_method": true, "net_moment_μB_per_formula_unit": 0.0, "site_moments_μB": {"Mn1": [4.18, -4.18], "Mn2": [4.17, -4.17], "Pd3": [0.14, -0.14], "Pd4": [0.17, -0.17], "Pd5": [0.06, -0.06], "Pd6": [0.18, -0.18]}, "list_of_orders": [{"order": "the ground state's order (spins opposed in none of the Mn1–Mn2 pairs at 3.87 Å, none of the Mn1–Mn1 pairs at 3.90 Å, none of the Mn2–Mn2 pairs at 3.90 Å, all at 3.92 Å and all of the Mn1–Mn1 pairs at 7.82 Å)", "energy_meV_per_magnetic_atom": -6.8}, {"order": "spins opposed in none of the Mn1–Mn2 pairs at 3.87 Å, none of the Mn1–Mn1 pairs at 3.90 Å, none of the Mn2–Mn2 pairs at 3.90 Å, all at 3.92 Å and none of the Mn1–Mn1 pairs at 7.82 Å", "energy_meV_per_magnetic_atom": -5.4}, {"order": "parallel spins", "energy_meV_per_magnetic_atom": 0}, {"order": "spins opposed in all of the Mn1–Mn2 pairs at 3.87 Å, none of the Mn1–Mn1 pairs at 3.90 Å, none of the Mn2–Mn2 pairs at 3.90 Å, none at 3.92 Å and all of the Mn1–Mn1 pairs at 7.82 Å", "energy_meV_per_magnetic_atom": 10.2}]}, "structure": {"cell": {"a": 3.902, "c": 19.489}, "sites": [["Ti", "1a", 0, 0, 0], ["Mn", "2g", 0, 0, 0.2006], ["Mn", "2g", 0, 0, 0.3994], ["Pd", "1c", 0.5, 0.5, 0], ["Pd", "2e", 0, 0.5, 0.5], ["Pd", "2h", 0.5, 0.5, 0.1989], ["Pd", "2h", 0.5, 0.5, 0.4002], ["Pd", "4i", 0, 0.5, 0.0979], ["Pd", "4i", 0, 0.5, 0.2999]], "relaxed_in": "r²SCAN", "starting_structure": "a guess, made by putting other elements into another crystal's structure, and relaxing or resizing it with learned potentials"}, "ground_state": {"method": "r²SCAN", "program": "dft", "energy_above_hull_meV_per_atom": 3}, "notes_on_the_results": {"notes": ["By their coarse meshes of k-points, the list's energies can be several meV off.", "Spins are parallel out to 3.90 Å, and opposed in all of the Mn2–Mn2 pairs at 3.92 Å and in none of the Mn1–Mn2 pairs at 5.50 Å. The spins form (001) layers 3.9 to 7.8 Å apart, two up and two down.", "This is the lowest state found from 27 collinear starts. The list's distances and energies, per Mn, are from rougher runs with fewer k-points, on the structure relaxed from parallel spins. With the full k-points, and relaxed only where that promised a gain, this state lies 6.8 meV per Mn below parallel spins. Relaxing this order promised next to no gain, so its structure is the one to which the parallel start relaxed. The list leaves out further states, from +0.2 up."]}}